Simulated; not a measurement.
{"material": "Fddd TiSi₂(111) on P3₂21 SiO₂(01-11)", "family": "metals on semiconductors and insulators", "design": {"substrate": "SiO2", "film": "TiSi2", "fit": 1}, "method": "One abrupt interface between two stoichiometric slabs in vacuum, at 0 K, with the film strained to the substrate. Indices are on the axes of each space group's standard setting. Each crystal was relaxed beforehand in r²SCAN+rVV10 in VASP. The learned potential PET-MAD ranked its faces and endings, and with D3 chose the arrangement, and but for magnetic metals and some other magnets set the film's thinning and inner displacements and each slab's far face, which DFT holds as they are. r²SCAN+rVV10 in our DFT code (PAW, 480 eV, dipole correction) relaxed up to 6 Å on each side of the interface, and the same atoms of each slab alone, for up to three pairs of endings. The values are those of the pair with the highest work of separation less the cost of its two cuts, which is the potential's less what the bare slabs gain in DFT. That pair's bare substrate is then looked up in a table, made once beforehand, of the slabs that this library's calculations relaxed for the same cut of that face. The lowest in the same cell and on the same k-mesh is taken, unless one on another mesh, or in a smaller cell that tiles this one, is clearly lower. Any with more paired anions is passed over. The table's slab is run as it stands, in this cell and on this k-mesh, and here it's 0.49 J/m² lower than the search's own. So the work of separation, the substrate's bare levels and the dipole are that slab's. The bare film is the search's own, and may not be its lowest. The field that carries the joined cell's band edges to the interface is still fitted with the search's own slab. Band edges are those of the unstrained bulk crystals in HSE06, plus any spin–orbit shift, lined up by the atoms' potentials in each slab's middle, and followed to the interface along any field there.", "check_against_measurements": {"summary": "The barriers were compared with published measurements on 249 pairs, whatever face was measured and with a pair's two barriers related by its measured gap, and were 0.45 eV off for electrons and 0.53 for holes (root mean square), with the largest misses on wide gaps. Their differences between two substrates under one metal beat predicting none, though for electrons only narrowly without the gaps of over 5 eV, but those between two metals on one substrate didn't: they were 0.44 eV off against 0.38, though 70% of those measured at 0.2 eV or more had the right sign. The works were compared with those of 62 pairs, mostly from liquid drops on ceramics or glass and then raised by 28% (the median by which the solid metals' calculated surface energies exceed their liquids' measured surface tensions), and were 0.76 J/m² too high on average, most of all on nitrides, SiC and diamond, and their differences were worse than predicting none (1.04 against 0.54 J/m²). The dipole is unchecked. Where two metals' barriers were calculated to differ by 0.65 eV or more, the measured difference was typically a third of that, so a ranking of metals is the calculation's, and may not hold in real contacts. The 25 electron barriers that were calculated at 0.6 eV or less, with 1.5 eV or more for holes, were 0.5 eV too low on average. About a fifth of the library was added after this comparison: most of its magnets, ordered alloys and semimetals, every crystal of over 24 atoms, and those with Pr, Nd or a noble gas. Eleven electron barriers with those metals, seven of them Cr's, were then 0.77 eV off, or 0.43 without Cr on BN, which was 2.2 eV too low. Three more were stopped unfinished.", "properties": {"electron barrier": {"bar": "missed, with an error in a change of substrate of 0.63 eV, against a bar of 0.40 and 1.31 for predicting no change", "least_change_taken_as_resolved": "0.65 eV"}, "hole barrier": {"bar": "missed, with an error in a change of substrate of 0.80 eV, against a bar of 0.40 and 1.71 for predicting no change", "least_change_taken_as_resolved": "0.8 eV"}}, "failed": {"a barrier's change between two metals on one substrate": "an error of 0.44 eV, against a bar of 0.40 and 0.38 for predicting no change", "work of separation": "an error in a change of 1.04 J/m², against a bar of 0.45 and 0.54 for predicting no change"}}, "known_limit": "Against measurements of liquid metals on crystals with a gap, this method's works of separation did worse than predicting no change. They are those of ideal, clean faces, and can be many times the measured ones, above all on diamond, SiC and nitrides.", "warnings": ["Nothing tests how far the two crystals would react in time, or whether this interface could be grown. Other faces, endings or oxygen contents can give very different values."], "caution": "Some of these results are doubtful; see the notes after them.", "substrate": {"formula": "SiO2", "space_group": "P3_221", "lattice_lengths_A": [4.874, 4.874, 5.383], "face": "(01-11)", "cells_in_the_ending": 1, "outer_planes_before_relaxing": "O, SiO at 0.9 Å, SiO₂ at 1.3 Å, SiO at 1.7 Å", "on_the_relaxed_bare_face": "each element's outermost atom lies at a depth of 0.0 Å for O and 0.9 Å for Si", "hse06_gap_eV": 7.86, "r2scan_rvv10_gap_without_spin_orbit_coupling_eV": 6.59, "spin_orbit_coupling_included": false, "bare_ionisation_energy_eV": 9.22, "bare_electron_affinity_eV": 1.36}, "film": {"formula": "TiSi2", "space_group": "Fddd", "lattice_lengths_A": [4.777, 8.226, 8.508], "face": "(111)", "cells_in_the_ending": 1, "outer_planes_before_relaxing": "Si, Si at 0.9 Å, Ti at 1.3 Å, Ti at 2.2 Å (the cut goes through a plane of Si₂, and leaves it partly filled, with Si)", "on_the_relaxed_bare_face": "each element's outermost atom lies at a depth of 0.0 Å for Si and 1.0 Å for Ti", "note": "The lattice lengths are the unstrained crystal's, and the bare levels the strained film's.", "bare_work_function_eV": 4.61}, "fit": "3 cells of TiSi₂(111) on 2 of SiO₂(01-11), with [2-1-1] along [1-213], in 66.7 Å² and 180 atoms; the film is strained by +3.6% and −4.6% in the plane and +0.4% along its normal", "values": {"electron_barrier_eV": 3.81, "hole_barrier_eV": 4.06, "work_of_separation_J_per_m2": 0.92, "shortest_distance_across_A": 1.64, "interface_dipole_eV": -0.55}, "standard_errors": {"electron_barrier_eV": 0.15, "hole_barrier_eV": 0.15, "interface_dipole_eV": 0.15}, "definitions": {"electron_barrier_eV": "The substrate's conduction edge less the Fermi level.", "hole_barrier_eV": "The Fermi level less the substrate's valence edge.", "work_of_separation_J_per_m2": "The energy to part the interface into two relaxed slabs, with the film still strained.", "shortest_distance_across_A": "The shortest distance between an atom of the substrate and one of the film.", "interface_dipole_eV": "How far joining raises the film's levels against the substrate's, from where a common vacuum level puts them.", "standard_errors": "Rough allowances for tied endings, a field in a slab, charge in r²SCAN's bands or a semimetal's gap on the k-mesh. They aren't statistical, and leave out the method's own error."}, "search": ["the learned potential PET-MAD, with D3's dispersion, relaxed 32 placings, and has a work of separation of 1.58 J/m² for this one, against its own bare slabs", "SiO₂ ends, before relaxing and in one cell of its face, in O, SiO at 0.9 Å, SiO₂ at 1.3 Å, SiO at 1.7 Å", "TiSi₂ ends, before relaxing and in one cell of its face, in Si, Si at 0.9 Å, Ti at 1.3 Å, Ti at 2.2 Å (the cut goes through a plane of Si₂, and leaves it partly filled, with Si)"], "other_endings": [], "bonding": "shortest distance across 1.64 Å (Si–O, the film's atom first); contacts within 1.17 times their covalent radii and 0.7 Å of both atoms' shortest: Si–O 3.0 per nm² at 1.64–1.66 Å, Si–Si 1.5 per nm² at 2.39 Å, Ti–Si 1.5 per nm² at 2.76 Å", "structure": {"cell_A": [[-2.437, 6.84, 0.0], [-9.748, 0.0, 0.0], [0.0, 0.0, 48.0]], "symbols": "O Si O O Si O O Si O O Si O O Si O O Si O O Si O O Si O O Si O O Si O O Si O O Si O O Si O O Si O O Si O O Si O O Si O O Si O O Si O O Si O O Si O O Si O O Si O O Si O O Si O O Si O O Si O O Si O O Si O O Si O O Si O O Si O O Si O O Si O O Si O O Si O Si Si Ti Ti Si Si Si Si Ti Ti Si Si Si Si Ti Ti Si Si Si Si Ti Ti Si Si Si Si Ti Ti Si Si Si Si Ti Ti Si Si Si Si Ti Ti Si Si Si Si Ti Ti Si Si Si Si Ti Ti Si Si Si Si Ti Ti Si Si Si Si Ti Ti Si Si Si Si Ti Ti Si Si", "substrate_atoms": 108, "positions_from_the_learned_potential_A": [[-11.08, 5.48, 6.84], [-1.07, 0.56, 8.81], [-3.07, 3.47, 7.64], [-9.86, 1.62, 8.1], [-2.14, 4.82, 7.95], [-2.57, 0.99, 8.65], [-8.1, 5.86, 8.74], [-3.56, 2.27, 8.52], [-11.04, 4.31, 9.31], [-3.77, 2.71, 10.08], [-11.03, 4.7, 10.84], [-0.72, 0.84, 10.76], [-10.04, 5.97, 11.13], [-9.58, 2.24, 11.28], [-2.69, 5.14, 11.48], [-10.6, 3.39, 11.71], [-8.59, 6.33, 11.7], [-3.77, 1.92, 12.53], [-8.64, 6.65, 13.27], [-3.74, 2.18, 14.13], [-10.51, 5.11, 14.28], [-2.78, 3.44, 14.45], [-9.57, 6.4, 14.56], [-10.09, 2.52, 14.68], [-3.2, 0.85, 14.85], [-11.05, 3.78, 15.0], [-8.64, 6.16, 15.85], [-11.08, 4.04, 16.59], [-8.62, 6.42, 17.45], [-3.2, 2.51, 17.6], [-0.35, 0.84, 17.77], [-2.26, 3.8, 17.89], [-10.09, 6.76, 18.0], [-8.07, 5.08, 18.17], [-3.74, 1.18, 18.32], [-1.33, 3.55, 19.18], [-3.77, 1.44, 19.92], [-11.05, 3.83, 20.77], [-8.12, 6.79, 20.94], [-10.09, 5.08, 21.12], [-9.54, 1.24, 21.23], [-2.79, 4.16, 21.29], [-10.51, 2.51, 21.5], [-8.61, 5.43, 21.65], [-3.81, 0.87, 22.5], [-8.62, 5.66, 23.27], [-3.69, 1.22, 24.07], [-10.64, 4.31, 24.27], [-2.7, 2.48, 24.23], [-9.6, 5.51, 24.53], [-9.93, 1.8, 24.73], [-7.94, 0.06, 24.81], [-1.35, 2.93, 24.99], [-8.76, 5.13, 25.88], [-6.2, 5.48, 6.84], [-5.94, 0.56, 8.81], [-7.94, 3.47, 7.64], [-4.99, 1.62, 8.1], [-7.02, 4.82, 7.95], [-7.45, 0.99, 8.65], [-3.23, 5.86, 8.74], [-8.44, 2.27, 8.52], [-6.17, 4.31, 9.31], [-8.65, 2.71, 10.08], [-6.15, 4.7, 10.84], [-5.6, 0.84, 10.76], [-5.16, 5.97, 11.13], [-4.7, 2.24, 11.28], [-7.57, 5.14, 11.48], [-5.73, 3.39, 11.71], [-3.71, 6.33, 11.7], [-8.64, 1.92, 12.53], [-3.77, 6.65, 13.27], [-8.62, 2.18, 14.13], [-5.64, 5.11, 14.28], [-7.66, 3.44, 14.45], [-4.7, 6.4, 14.56], [-5.22, 2.52, 14.68], [-8.07, 0.85, 14.85], [-6.18, 3.78, 15.0], [-3.77, 6.16, 15.85], [-6.2, 4.04, 16.59], [-3.74, 6.42, 17.45], [-8.07, 2.51, 17.6], [-5.22, 0.84, 17.77], [-7.14, 3.8, 17.89], [-5.22, 6.76, 18.0], [-3.2, 5.08, 18.17], [-8.62, 1.18, 18.32], [-6.2, 3.55, 19.18], [-8.64, 1.44, 19.92], [-6.16, 3.84, 20.76], [-3.14, 6.77, 20.99], [-5.21, 5.13, 21.01], [-4.71, 1.21, 21.21], [-7.63, 4.19, 21.33], [-5.58, 2.54, 21.51], [-3.75, 5.42, 21.61], [-8.58, 1.12, 22.53], [-3.86, 5.61, 23.2], [-8.48, 1.43, 24.11], [-5.37, 4.18, 24.84], [-7.45, 2.63, 24.47], [-4.51, 5.53, 24.65], [-5.13, 1.56, 24.72], [-5.51, 6.79, 24.89], [-6.05, 2.78, 25.35], [-3.26, 5.66, 25.66], [-2.78, 4.31, 41.16], [-0.82, 1.05, 40.56], [-6.26, 1.29, 40.22], [-11.19, 6.27, 39.42], [-8.62, 1.95, 38.81], [-1.38, 0.09, 38.06], [-6.84, 0.25, 37.82], [-2.01, 5.29, 36.84], [-9.21, 0.94, 36.52], [-6.05, 1.33, 35.61], [-9.98, 6.11, 35.27], [-8.45, 1.99, 34.33], [-2.5, 6.72, 34.1], [-6.66, 0.32, 33.15], [-10.58, 5.1, 32.81], [-9.05, 0.94, 31.91], [-3.23, 5.72, 31.57], [-9.8, 6.2, 30.62], [-7.13, 1.79, 30.36], [-12.08, 6.81, 29.55], [-9.52, 2.5, 29.0], [-10.37, 5.15, 28.26], [-7.9, 0.76, 27.92], [-2.66, 6.27, 27.07], [-6.85, 6.59, 41.16], [-4.88, 3.33, 40.56], [-10.32, 3.57, 40.22], [-3.07, 1.71, 39.42], [-2.94, 4.23, 38.81], [-5.45, 2.37, 38.06], [-1.15, 2.53, 37.82], [-3.63, 0.73, 36.84], [-3.52, 3.22, 36.52], [-10.11, 3.61, 35.61], [-1.85, 1.55, 35.27], [-2.76, 4.27, 34.33], [-4.12, 2.16, 34.1], [-0.97, 2.6, 33.15], [-2.46, 0.54, 32.81], [-3.36, 3.22, 31.9], [-4.9, 1.13, 31.61], [-1.65, 1.63, 30.61], [-11.17, 4.07, 30.39], [-3.96, 2.17, 29.68], [-3.77, 4.69, 29.01], [-2.27, 0.56, 28.21], [-1.79, 3.05, 27.31], [-4.06, 2.25, 27.4], [-8.47, 2.03, 41.16], [-8.94, 5.61, 40.56], [-4.63, 5.85, 40.22], [-7.13, 3.99, 39.42], [-7.0, 6.51, 38.81], [-9.51, 4.65, 38.06], [-5.21, 4.81, 37.82], [-7.69, 3.01, 36.84], [-7.59, 5.5, 36.52], [-4.43, 5.89, 35.61], [-5.91, 3.83, 35.27], [-6.82, 6.55, 34.33], [-8.19, 4.44, 34.1], [-5.03, 4.88, 33.15], [-6.52, 2.82, 32.81], [-7.42, 5.49, 31.92], [-8.93, 3.43, 31.59], [-5.74, 3.9, 30.58], [-5.48, 6.34, 30.4], [-8.04, 4.53, 29.59], [-5.46, 0.18, 29.02], [-6.4, 2.82, 28.12], [-6.13, 5.32, 28.05], [-8.16, 4.25, 27.15]], "relaxed_positions_A": [[-11.08, 5.48, 6.84], [-1.07, 0.56, 8.81], [-3.07, 3.47, 7.64], [-9.86, 1.62, 8.1], [-2.14, 4.82, 7.95], [-2.57, 0.99, 8.65], [-8.1, 5.86, 8.74], [-3.56, 2.27, 8.52], [-11.04, 4.31, 9.31], [-3.77, 2.71, 10.08], [-11.03, 4.7, 10.84], [-0.72, 0.84, 10.76], [-10.04, 5.97, 11.13], [-9.58, 2.24, 11.28], [-2.69, 5.14, 11.48], [-10.6, 3.39, 11.71], [-8.59, 6.33, 11.7], [-3.77, 1.92, 12.53], [-8.64, 6.65, 13.27], [-3.74, 2.18, 14.13], [-10.51, 5.11, 14.28], [-2.78, 3.44, 14.45], [-9.57, 6.4, 14.56], [-10.09, 2.52, 14.68], [-3.2, 0.85, 14.85], [-11.05, 3.78, 15.0], [-8.64, 6.16, 15.85], [-11.08, 4.04, 16.59], [-8.62, 6.42, 17.45], [-3.2, 2.51, 17.6], [-0.35, 0.84, 17.77], [-2.26, 3.8, 17.89], [-10.09, 6.76, 18.0], [-8.07, 5.08, 18.17], [-3.74, 1.18, 18.32], [-1.33, 3.55, 19.18], [-3.77, 1.44, 19.92], [-11.06, 3.84, 20.77], [-8.12, 6.8, 20.85], [-10.11, 5.11, 21.05], [-9.54, 1.24, 21.25], [-2.8, 4.16, 21.28], [-10.5, 2.52, 21.5], [-8.63, 5.46, 21.59], [-3.84, 0.87, 22.51], [-8.65, 5.73, 23.18], [-3.69, 1.23, 24.08], [-10.6, 4.31, 24.27], [-2.68, 2.49, 24.2], [-9.56, 5.53, 24.49], [-9.92, 1.79, 24.71], [-7.93, 0.05, 24.8], [-1.33, 2.92, 24.98], [-8.56, 5.16, 25.71], [-6.2, 5.48, 6.84], [-5.94, 0.56, 8.81], [-7.94, 3.47, 7.64], [-4.99, 1.62, 8.1], [-7.02, 4.82, 7.95], [-7.45, 0.99, 8.65], [-3.23, 5.86, 8.74], [-8.44, 2.27, 8.52], [-6.17, 4.31, 9.31], [-8.65, 2.71, 10.08], [-6.15, 4.7, 10.84], [-5.6, 0.84, 10.76], [-5.16, 5.97, 11.13], [-4.7, 2.24, 11.28], [-7.57, 5.14, 11.48], [-5.73, 3.39, 11.71], [-3.71, 6.33, 11.7], [-8.64, 1.92, 12.53], [-3.77, 6.65, 13.27], [-8.62, 2.18, 14.13], [-5.64, 5.11, 14.28], [-7.66, 3.44, 14.45], [-4.7, 6.4, 14.56], [-5.22, 2.52, 14.68], [-8.07, 0.85, 14.85], [-6.18, 3.78, 15.0], [-3.77, 6.16, 15.85], [-6.2, 4.04, 16.59], [-3.74, 6.42, 17.45], [-8.07, 2.51, 17.6], [-5.22, 0.84, 17.77], [-7.14, 3.8, 17.89], [-5.22, 6.76, 18.0], [-3.2, 5.08, 18.17], [-8.62, 1.18, 18.32], [-6.2, 3.55, 19.18], [-8.64, 1.44, 19.92], [-6.17, 3.86, 20.76], [-3.14, 6.78, 21.02], [-5.21, 5.13, 21.02], [-4.72, 1.21, 21.21], [-7.65, 4.21, 21.29], [-5.6, 2.54, 21.5], [-3.75, 5.42, 21.65], [-8.56, 1.13, 22.53], [-3.84, 5.57, 23.23], [-8.46, 1.43, 24.12], [-5.35, 4.18, 24.9], [-7.42, 2.62, 24.45], [-4.5, 5.52, 24.69], [-5.11, 1.58, 24.75], [-5.5, 6.79, 24.86], [-6.06, 2.77, 25.4], [-3.25, 5.67, 25.71], [-2.78, 4.29, 41.27], [-0.81, 1.03, 40.67], [-6.25, 1.27, 40.33], [-11.18, 6.24, 39.53], [-8.61, 1.93, 38.92], [-1.38, 0.06, 38.17], [-6.83, 0.23, 37.93], [-2.0, 5.27, 36.95], [-9.2, 0.91, 36.62], [-6.04, 1.31, 35.72], [-9.97, 6.09, 35.38], [-8.44, 1.97, 34.44], [-2.49, 6.69, 34.21], [-6.65, 0.3, 33.26], [-10.58, 5.08, 32.92], [-9.04, 0.92, 32.0], [-3.21, 5.7, 31.65], [-9.78, 6.18, 30.73], [-7.16, 1.77, 30.41], [-12.09, 6.78, 29.61], [-9.54, 2.43, 29.01], [-10.43, 5.1, 28.38], [-7.91, 0.71, 27.87], [-2.7, 6.3, 27.14], [-6.84, 6.57, 41.27], [-4.88, 3.31, 40.67], [-10.31, 3.55, 40.33], [-3.06, 1.68, 39.53], [-2.93, 4.21, 38.92], [-5.44, 2.34, 38.17], [-1.15, 2.51, 37.93], [-3.62, 0.71, 36.95], [-3.52, 3.19, 36.62], [-10.1, 3.59, 35.72], [-1.84, 1.53, 35.38], [-2.75, 4.25, 34.44], [-4.12, 2.13, 34.21], [-0.96, 2.58, 33.26], [-2.45, 0.52, 32.92], [-3.36, 3.2, 32.0], [-4.89, 1.12, 31.69], [-1.63, 1.61, 30.71], [-11.18, 4.03, 30.49], [-3.93, 2.11, 29.76], [-3.75, 4.63, 29.07], [-2.28, 0.58, 28.33], [-1.79, 3.0, 27.33], [-4.1, 2.28, 27.49], [-8.46, 2.01, 41.27], [-8.94, 5.59, 40.67], [-4.63, 5.83, 40.33], [-7.12, 3.96, 39.53], [-6.99, 6.49, 38.92], [-9.5, 4.62, 38.17], [-5.21, 4.79, 37.93], [-7.69, 2.99, 36.95], [-7.58, 5.47, 36.62], [-4.42, 5.87, 35.72], [-5.91, 3.81, 35.38], [-6.82, 6.53, 34.44], [-8.18, 4.41, 34.21], [-5.03, 4.86, 33.26], [-6.52, 2.8, 32.92], [-7.41, 5.46, 32.01], [-8.9, 3.41, 31.7], [-5.72, 3.86, 30.69], [-5.51, 6.31, 30.49], [-8.07, 4.46, 29.66], [-5.48, 0.1, 29.04], [-6.48, 2.82, 28.13], [-6.09, 5.33, 28.14], [-8.14, 4.63, 27.2]], "largest_force_eV_per_A": 0.036}, "notes_on_the_results": {"warnings": ["The slab of SiO₂ carries a field, by which its levels are put 1.02 eV higher at the interface than in its middle. The values are less sure for that.", "Alone, the slab of SiO₂ has states deep in its gap, as a face that isn't fully reconstructed does. Its bare levels, the dipole and the work may therefore be far from a real surface's, and so may the line-up where the crystals hardly bond.", "The joined cell has rearranged, moving an atom of Si in TiSi₂ by 1.4 Å, and another search could end elsewhere.", "Alone, the slab of SiO₂ has rearranged, moving an atom of O by 1.9 Å. Its bare levels are that slab's, and the work is measured against it.", "Alone, the slab of TiSi₂ has rearranged, moving an atom of Si by 1.3 Å. Its bare levels are that slab's, and the work is measured against it.", "The method joins the film to the table's slab again only where under 0.5 J/m² of work is left, so this joined cell is the search's own, and may not be the lowest. A lower one would have a higher work, and could have another line-up and dipole.", "The comparison with measurements had each search's own bare slabs and joined cell, so it doesn't test a work that is found this way."]}, "run_times": ["structure search with the learned potential PET-MAD and D3 (180 atoms): 585 s on 16 vCPUs (AMD EPYC).", "r²SCAN+rVV10 potentials and edges of a bulk crystal in our DFT code (9 atoms): 8 s on 16 vCPUs (AMD EPYC).", "HSE06 band edges of a bulk crystal in our DFT code (9 atoms): 16 s on 16 vCPUs (AMD EPYC).", "r²SCAN+rVV10 relaxation of a slab in our DFT code, 3 runs (72 to 180 atoms): 89 to 1,003 s each on 16 vCPUs (AMD EPYC).", "r²SCAN+rVV10 single point of a slab in our DFT code, 3 runs (72 to 180 atoms): 84 to 486 s each on 16 vCPUs (AMD EPYC, Intel Xeon).", "r²SCAN+rVV10 single point of the table's slab in our DFT code (108 atoms): 256 s on 16 vCPUs (Intel Xeon).", "HSE06 band edges of SiO₂, at listed points and over the zone, in our DFT code (9 atoms): 8 s on 16 vCPUs (AMD EPYC)."]}